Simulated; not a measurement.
{"series": "Thermal ALD from Ir(CH2CHCH2)(CO)3 and N2H4", "what_changes": "the film or its face", "about": "These values are gathered from the members' own records, and the series may have further members that aren't given here. A pair of members is compared in the methods that have both. The methods disagree on it if two put it in opposite orders, each by more than any stated margin, and it's otherwise too close to tell if one is within that margin. Signs are counted likewise. A percentage is null where the mean size is within the margin. Agreement between methods doesn't show that they're right.", "quantities": [{"quantity": "the lowest temperature at which the film grows, limited or not, in K", "methods_and_checks": ["Our own mean-field simulations of thermal ALD on one face of the film, every 25 °C from 50 to 650 °C, with rate constants from plane-wave DFT: rev-vdW-DF2's structures and vibrations, and each functional's single points. Doses are 10 Pa of the precursor for 2 s and 100 Pa of each co-reactant for 10 s. optB88-vdW is close kin to rev-vdW-DF2, and RPBE has no dispersion, which can give a molecule a false barrier to landing. The model has only the film's own surface and buries free carbon only where a quantity says so, so it can miss the decomposition that ends a real window. It assumes that by-products never return, so that an uphill cycle can run, that a dose of Si or B limits itself, and that just one layer of a compound film can react in a cycle, and mixes freely. It also assumes that H and a co-reactant's own species don't crowd the precursor's, though in DFT's layers they do. Many windows rest on that, so a note gives rev-vdW-DF2's value with shared crowding where it differs. Each cycle has its own list of steps, whose choice can change a carbon-bearing precursor's growth hundreds of times, and decide whether there is any. A full layer can jam, since a step's products need their whole size in it, which can give a false lack of growth. Growth can be very sensitive to those sizes: making one residue 7% smaller cut one cycle's a hundredfold, and giving fragments that differ only in H their own sizes, in place of one, moved some onsets by over 200 K, in several functionals alike. Growth counts as the film's where it's near its composition, the precursor doesn't go on depositing with its residues, and no one foreign solid stays favoured, with over one atom a nm² of its foreign elements on the face, through all the doses (in unlimited growth, the precursor's) of the last cycle, or of most of the last ones where they swing. One usually is after some dose, so a real film may be impure. Growth doesn't count as self-limited where a longer dose of the precursor, or of a co-reactant with Al or Zn, was found to raise the deposit steeply, to several layers. All four functionals put every checked deposition from a halide, a carbonyl or RuO4 too far uphill, by about half of its enthalpy's mean size, so a lack of growth, or etching, may be false even where they agree. This model missed our pass mark against published processes (70% of each outcome right, and temperatures within 50 K, better than guessing their median and 75% in order). So did an earlier version, whose cases guided its changes. It ran at its own doses, on flat faces, and is fitted to no case, but wasn't built blind to any. Growth counted, self-limited or not, at any temperature that the paper tried, unless one foreign solid stayed favoured. The figures are rev-vdW-DF2's. Its new cases are too few for a pass. Of 6 processes that grew the metal, it grew it in 3, but all of those are just old cases with one more dose. In 6 that grew an oxide or a nitride, it grew no metal, but nothing else either. For 7 precursors, its temperatures of decomposition were a mean 219 K from the published ones (42% of the absolute temperature; +162 K with its sign), or 120 K (23%; +40 K) if their carbon can become graphite, against 85 K for guessing their median. Many of the published ones are only upper bounds, and one is disputed. On the old cases, which are no test of the changes, it grew the metal in 19 of the 24 that did (RPBE in 4, and rev-vdW-DF2 in 2 if every adsorbate crowds every other), and wrongly in 3 of the 11 that didn't. It was off by 78 K (16%; +58 K) in 18 lowest reported temperatures of growth, against 47 K for guessing, and by 267 K (50%; +255 K) in 8 of decomposition, or 126 K (24%; +37 K) with graphite, against 86 K. Temperatures outside 50 to 650 °C count as those ends, and without graphite 9 of the 15 precursors didn't decompose below 650 °C. Most of the processes that grew the metal burn the ligands of Ru, Rh or Ir, and none confirms the model's growth from a chloride, or of a silicide or an aluminide. The model also missed our pass mark on published processes for Co, Cu, Ni, Pt, W and four nitrides, with no silicide or aluminide among them. They were listed beforehand, but the model was then changed after runs on closely related cycles, and a few weren't calculated. In rev-vdW-DF2 it grew the metal in 13 of 15 that did (7 if every adsorbate crowds every other, and 4 in RPBE), though two of those were only a Cu precursor's own decomposition. The count stayed at 13 until more of nitrogen's steps were added, which made it 14, but that came after these results had been seen, so the gain is no test. It grew the metal in just 2 of 12 more that had been set aside as poorer tests. It grew a conducting nitride in 2 of 10 that did, and only from 450 °C. Of 28 that gave an oxide, another nitride or nothing, it wrongly grew the conductor in 11 (4 with that crowding), and nothing in 14. With O₂ or O₃ as the only co-reactant, all 12 processes of Co, Cu, Ni and W really gave oxides, but it gave the metal in 7. It was off by a mean 122 K (23% of the absolute temperature; +89 K with its sign) in 11 lowest reported temperatures of growth, most of all on the nitrides, against 79 K for guessing their median. In 11 temperatures of decomposition, many only bounds and none on Cu or Ni, it was off by 264 K (51%; +264 K), or 135 K (26%; +84 K) with graphite, against 66 K. Those figures count as 650 °C the 2 that didn't grow below that, and the 7 that didn't decompose (1 with graphite)."]}, {"quantity": "the lowest temperature at which the precursor by itself goes on depositing its metal, or a carbide, nitride, oxide or phosphide of it, in K", "methods_and_checks": ["Our own mean-field simulations of thermal ALD on one face of the film, every 25 °C from 50 to 650 °C, with rate constants from plane-wave DFT: rev-vdW-DF2's structures and vibrations, and each functional's single points. Doses are 10 Pa of the precursor for 2 s and 100 Pa of each co-reactant for 10 s. optB88-vdW is close kin to rev-vdW-DF2, and RPBE has no dispersion, which can give a molecule a false barrier to landing. The model has only the film's own surface and buries free carbon only where a quantity says so, so it can miss the decomposition that ends a real window. It assumes that by-products never return, so that an uphill cycle can run, that a dose of Si or B limits itself, and that just one layer of a compound film can react in a cycle, and mixes freely. It also assumes that H and a co-reactant's own species don't crowd the precursor's, though in DFT's layers they do. Many windows rest on that, so a note gives rev-vdW-DF2's value with shared crowding where it differs. Each cycle has its own list of steps, whose choice can change a carbon-bearing precursor's growth hundreds of times, and decide whether there is any. A full layer can jam, since a step's products need their whole size in it, which can give a false lack of growth. Growth can be very sensitive to those sizes: making one residue 7% smaller cut one cycle's a hundredfold, and giving fragments that differ only in H their own sizes, in place of one, moved some onsets by over 200 K, in several functionals alike. Growth counts as the film's where it's near its composition, the precursor doesn't go on depositing with its residues, and no one foreign solid stays favoured, with over one atom a nm² of its foreign elements on the face, through all the doses (in unlimited growth, the precursor's) of the last cycle, or of most of the last ones where they swing. One usually is after some dose, so a real film may be impure. Growth doesn't count as self-limited where a longer dose of the precursor, or of a co-reactant with Al or Zn, was found to raise the deposit steeply, to several layers. All four functionals put every checked deposition from a halide, a carbonyl or RuO4 too far uphill, by about half of its enthalpy's mean size, so a lack of growth, or etching, may be false even where they agree. This model missed our pass mark against published processes (70% of each outcome right, and temperatures within 50 K, better than guessing their median and 75% in order). So did an earlier version, whose cases guided its changes. It ran at its own doses, on flat faces, and is fitted to no case, but wasn't built blind to any. Growth counted, self-limited or not, at any temperature that the paper tried, unless one foreign solid stayed favoured. The figures are rev-vdW-DF2's. Its new cases are too few for a pass. Of 6 processes that grew the metal, it grew it in 3, but all of those are just old cases with one more dose. In 6 that grew an oxide or a nitride, it grew no metal, but nothing else either. For 7 precursors, its temperatures of decomposition were a mean 219 K from the published ones (42% of the absolute temperature; +162 K with its sign), or 120 K (23%; +40 K) if their carbon can become graphite, against 85 K for guessing their median. Many of the published ones are only upper bounds, and one is disputed. On the old cases, which are no test of the changes, it grew the metal in 19 of the 24 that did (RPBE in 4, and rev-vdW-DF2 in 2 if every adsorbate crowds every other), and wrongly in 3 of the 11 that didn't. It was off by 78 K (16%; +58 K) in 18 lowest reported temperatures of growth, against 47 K for guessing, and by 267 K (50%; +255 K) in 8 of decomposition, or 126 K (24%; +37 K) with graphite, against 86 K. Temperatures outside 50 to 650 °C count as those ends, and without graphite 9 of the 15 precursors didn't decompose below 650 °C. Most of the processes that grew the metal burn the ligands of Ru, Rh or Ir, and none confirms the model's growth from a chloride, or of a silicide or an aluminide. The model also missed our pass mark on published processes for Co, Cu, Ni, Pt, W and four nitrides, with no silicide or aluminide among them. They were listed beforehand, but the model was then changed after runs on closely related cycles, and a few weren't calculated. In rev-vdW-DF2 it grew the metal in 13 of 15 that did (7 if every adsorbate crowds every other, and 4 in RPBE), though two of those were only a Cu precursor's own decomposition. The count stayed at 13 until more of nitrogen's steps were added, which made it 14, but that came after these results had been seen, so the gain is no test. It grew the metal in just 2 of 12 more that had been set aside as poorer tests. It grew a conducting nitride in 2 of 10 that did, and only from 450 °C. Of 28 that gave an oxide, another nitride or nothing, it wrongly grew the conductor in 11 (4 with that crowding), and nothing in 14. With O₂ or O₃ as the only co-reactant, all 12 processes of Co, Cu, Ni and W really gave oxides, but it gave the metal in 7. It was off by a mean 122 K (23% of the absolute temperature; +89 K with its sign) in 11 lowest reported temperatures of growth, most of all on the nitrides, against 79 K for guessing their median. In 11 temperatures of decomposition, many only bounds and none on Cu or Ni, it was off by 264 K (51%; +264 K), or 135 K (26%; +84 K) with graphite, against 66 K. Those figures count as 650 °C the 2 that didn't grow below that, and the 7 that didn't decompose (1 with graphite)."], "members": [{"member": "Ir(100)", "note": "No temperature can be given in RPBE. As the precursor lands, a ligand already lets go of much of its hold on the metal, so its binding includes that, and its first barriers aren't those of the whole molecule. Whether a search finds such a form is partly chance, and can make similar precursors' binding differ by over 2 eV. The precursor's carbon has no sink in the model's main runs, so any that stays shuts the face, and limits the growth by assumption. A lack of deposition by the precursor alone, or a window's upper end, is therefore no sign that it's stable. In the other limit, if its carbon can also become graphite with no barrier, which may be too easy, the precursor alone first goes on depositing at 175 °C in rev-vdW-DF2. Only bare C atoms and chains become graphite, so any other fragments can jam the face, and delay that by over 100 K.", "rev-vdW-DF2": 523.0, "r²SCAN+rVV10": 548.0, "optB88-vdW": 473.0}, {"member": "Ir(111)", "note": "With shared crowding, 373 K. The precursor's carbon has no sink in the model's main runs, so any that stays shuts the face, and limits the growth by assumption. A lack of deposition by the precursor alone, or a window's upper end, is therefore no sign that it's stable. In the other limit, if its carbon can also become graphite with no barrier, which may be too easy, the precursor alone first goes on depositing at 75 °C in rev-vdW-DF2. Only bare C atoms and chains become graphite, so any other fragments can jam the face, and delay that by over 100 K.", "rev-vdW-DF2": 348.0, "r²SCAN+rVV10": 373.0, "optB88-vdW": 348.0, "RPBE": 473.0}, {"member": "Ir(211)", "note": "Perhaps lower in rev-vdW-DF2 and optB88-vdW. With shared crowding, 348 K. In the model all sites are alike, and each fragment and top has the best place that was found, so on this face every site can act as the step's edge, and the terraces have no paths of their own. As the precursor lands, a ligand already lets go of much of its hold on the metal, so its binding includes that, and its first barriers aren't those of the whole molecule. Whether a search finds such a form is partly chance, and can make similar precursors' binding differ by over 2 eV. The precursor's carbon has no sink in the model's main runs, so any that stays shuts the face, and limits the growth by assumption. A lack of deposition by the precursor alone, or a window's upper end, is therefore no sign that it's stable. In the other limit, if its carbon can also become graphite with no barrier, which may be too easy, the precursor alone first goes on depositing at 50 °C in rev-vdW-DF2. Only bare C atoms and chains become graphite, so any other fragments can jam the face, and delay that by over 100 K.", "r²SCAN+rVV10": 348.0, "RPBE": 498.0}]}, {"quantity": "the lowest temperature at which one dose of the precursor by itself leaves a C atom a nm² in broken ligands, in K", "methods_and_checks": ["Our own mean-field simulations of thermal ALD on one face of the film, every 25 °C from 50 to 650 °C, with rate constants from plane-wave DFT: rev-vdW-DF2's structures and vibrations, and each functional's single points. Doses are 10 Pa of the precursor for 2 s and 100 Pa of each co-reactant for 10 s. optB88-vdW is close kin to rev-vdW-DF2, and RPBE has no dispersion, which can give a molecule a false barrier to landing. The model has only the film's own surface and buries free carbon only where a quantity says so, so it can miss the decomposition that ends a real window. It assumes that by-products never return, so that an uphill cycle can run, that a dose of Si or B limits itself, and that just one layer of a compound film can react in a cycle, and mixes freely. It also assumes that H and a co-reactant's own species don't crowd the precursor's, though in DFT's layers they do. Many windows rest on that, so a note gives rev-vdW-DF2's value with shared crowding where it differs. Each cycle has its own list of steps, whose choice can change a carbon-bearing precursor's growth hundreds of times, and decide whether there is any. A full layer can jam, since a step's products need their whole size in it, which can give a false lack of growth. Growth can be very sensitive to those sizes: making one residue 7% smaller cut one cycle's a hundredfold, and giving fragments that differ only in H their own sizes, in place of one, moved some onsets by over 200 K, in several functionals alike. Growth counts as the film's where it's near its composition, the precursor doesn't go on depositing with its residues, and no one foreign solid stays favoured, with over one atom a nm² of its foreign elements on the face, through all the doses (in unlimited growth, the precursor's) of the last cycle, or of most of the last ones where they swing. One usually is after some dose, so a real film may be impure. Growth doesn't count as self-limited where a longer dose of the precursor, or of a co-reactant with Al or Zn, was found to raise the deposit steeply, to several layers. All four functionals put every checked deposition from a halide, a carbonyl or RuO4 too far uphill, by about half of its enthalpy's mean size, so a lack of growth, or etching, may be false even where they agree. This model missed our pass mark against published processes (70% of each outcome right, and temperatures within 50 K, better than guessing their median and 75% in order). So did an earlier version, whose cases guided its changes. It ran at its own doses, on flat faces, and is fitted to no case, but wasn't built blind to any. Growth counted, self-limited or not, at any temperature that the paper tried, unless one foreign solid stayed favoured. The figures are rev-vdW-DF2's. Its new cases are too few for a pass. Of 6 processes that grew the metal, it grew it in 3, but all of those are just old cases with one more dose. In 6 that grew an oxide or a nitride, it grew no metal, but nothing else either. For 7 precursors, its temperatures of decomposition were a mean 219 K from the published ones (42% of the absolute temperature; +162 K with its sign), or 120 K (23%; +40 K) if their carbon can become graphite, against 85 K for guessing their median. Many of the published ones are only upper bounds, and one is disputed. On the old cases, which are no test of the changes, it grew the metal in 19 of the 24 that did (RPBE in 4, and rev-vdW-DF2 in 2 if every adsorbate crowds every other), and wrongly in 3 of the 11 that didn't. It was off by 78 K (16%; +58 K) in 18 lowest reported temperatures of growth, against 47 K for guessing, and by 267 K (50%; +255 K) in 8 of decomposition, or 126 K (24%; +37 K) with graphite, against 86 K. Temperatures outside 50 to 650 °C count as those ends, and without graphite 9 of the 15 precursors didn't decompose below 650 °C. Most of the processes that grew the metal burn the ligands of Ru, Rh or Ir, and none confirms the model's growth from a chloride, or of a silicide or an aluminide. The model also missed our pass mark on published processes for Co, Cu, Ni, Pt, W and four nitrides, with no silicide or aluminide among them. They were listed beforehand, but the model was then changed after runs on closely related cycles, and a few weren't calculated. In rev-vdW-DF2 it grew the metal in 13 of 15 that did (7 if every adsorbate crowds every other, and 4 in RPBE), though two of those were only a Cu precursor's own decomposition. The count stayed at 13 until more of nitrogen's steps were added, which made it 14, but that came after these results had been seen, so the gain is no test. It grew the metal in just 2 of 12 more that had been set aside as poorer tests. It grew a conducting nitride in 2 of 10 that did, and only from 450 °C. Of 28 that gave an oxide, another nitride or nothing, it wrongly grew the conductor in 11 (4 with that crowding), and nothing in 14. With O₂ or O₃ as the only co-reactant, all 12 processes of Co, Cu, Ni and W really gave oxides, but it gave the metal in 7. It was off by a mean 122 K (23% of the absolute temperature; +89 K with its sign) in 11 lowest reported temperatures of growth, most of all on the nitrides, against 79 K for guessing their median. In 11 temperatures of decomposition, many only bounds and none on Cu or Ni, it was off by 264 K (51%; +264 K), or 135 K (26%; +84 K) with graphite, against 66 K. Those figures count as 650 °C the 2 that didn't grow below that, and the 7 that didn't decompose (1 with graphite)."], "members": [{"member": "Ir(100)", "note": "Perhaps lower in rev-vdW-DF2, r²SCAN+rVV10, optB88-vdW and RPBE. As the precursor lands, a ligand already lets go of much of its hold on the metal, so its binding includes that, and its first barriers aren't those of the whole molecule. Whether a search finds such a form is partly chance, and can make similar precursors' binding differ by over 2 eV. The precursor's carbon has no sink in the model's main runs, so any that stays shuts the face, and limits the growth by assumption. A lack of deposition by the precursor alone, or a window's upper end, is therefore no sign that it's stable. In the other limit, if its carbon can also become graphite with no barrier, which may be too easy, the precursor alone first goes on depositing at 175 °C in rev-vdW-DF2. Only bare C atoms and chains become graphite, so any other fragments can jam the face, and delay that by over 100 K."}, {"member": "Ir(111)", "note": "Perhaps lower in rev-vdW-DF2, r²SCAN+rVV10 and optB88-vdW. With shared crowding, 398 K. The precursor's carbon has no sink in the model's main runs, so any that stays shuts the face, and limits the growth by assumption. A lack of deposition by the precursor alone, or a window's upper end, is therefore no sign that it's stable. In the other limit, if its carbon can also become graphite with no barrier, which may be too easy, the precursor alone first goes on depositing at 75 °C in rev-vdW-DF2. Only bare C atoms and chains become graphite, so any other fragments can jam the face, and delay that by over 100 K.", "RPBE": 498.0}, {"member": "Ir(211)", "note": "Perhaps lower in RPBE. In the model all sites are alike, and each fragment and top has the best place that was found, so on this face every site can act as the step's edge, and the terraces have no paths of their own. As the precursor lands, a ligand already lets go of much of its hold on the metal, so its binding includes that, and its first barriers aren't those of the whole molecule. Whether a search finds such a form is partly chance, and can make similar precursors' binding differ by over 2 eV. The precursor's carbon has no sink in the model's main runs, so any that stays shuts the face, and limits the growth by assumption. A lack of deposition by the precursor alone, or a window's upper end, is therefore no sign that it's stable. In the other limit, if its carbon can also become graphite with no barrier, which may be too easy, the precursor alone first goes on depositing at 50 °C in rev-vdW-DF2. Only bare C atoms and chains become graphite, so any other fragments can jam the face, and delay that by over 100 K.", "rev-vdW-DF2": 373.0, "r²SCAN+rVV10": 348.0, "optB88-vdW": 398.0}]}, {"quantity": "the lowest temperature at which the precursor by itself goes on depositing if its carbon can also become graphite with no barrier, in K", "methods_and_checks": ["Our own mean-field simulations of thermal ALD on one face of the film, every 25 °C from 50 to 650 °C, with rate constants from plane-wave DFT: rev-vdW-DF2's structures and vibrations, and each functional's single points. Doses are 10 Pa of the precursor for 2 s and 100 Pa of each co-reactant for 10 s. optB88-vdW is close kin to rev-vdW-DF2, and RPBE has no dispersion, which can give a molecule a false barrier to landing. The model has only the film's own surface and buries free carbon only where a quantity says so, so it can miss the decomposition that ends a real window. It assumes that by-products never return, so that an uphill cycle can run, that a dose of Si or B limits itself, and that just one layer of a compound film can react in a cycle, and mixes freely. It also assumes that H and a co-reactant's own species don't crowd the precursor's, though in DFT's layers they do. Many windows rest on that, so a note gives rev-vdW-DF2's value with shared crowding where it differs. Each cycle has its own list of steps, whose choice can change a carbon-bearing precursor's growth hundreds of times, and decide whether there is any. A full layer can jam, since a step's products need their whole size in it, which can give a false lack of growth. Growth can be very sensitive to those sizes: making one residue 7% smaller cut one cycle's a hundredfold, and giving fragments that differ only in H their own sizes, in place of one, moved some onsets by over 200 K, in several functionals alike. Growth counts as the film's where it's near its composition, the precursor doesn't go on depositing with its residues, and no one foreign solid stays favoured, with over one atom a nm² of its foreign elements on the face, through all the doses (in unlimited growth, the precursor's) of the last cycle, or of most of the last ones where they swing. One usually is after some dose, so a real film may be impure. Growth doesn't count as self-limited where a longer dose of the precursor, or of a co-reactant with Al or Zn, was found to raise the deposit steeply, to several layers. All four functionals put every checked deposition from a halide, a carbonyl or RuO4 too far uphill, by about half of its enthalpy's mean size, so a lack of growth, or etching, may be false even where they agree. This model missed our pass mark against published processes (70% of each outcome right, and temperatures within 50 K, better than guessing their median and 75% in order). So did an earlier version, whose cases guided its changes. It ran at its own doses, on flat faces, and is fitted to no case, but wasn't built blind to any. Growth counted, self-limited or not, at any temperature that the paper tried, unless one foreign solid stayed favoured. The figures are rev-vdW-DF2's. Its new cases are too few for a pass. Of 6 processes that grew the metal, it grew it in 3, but all of those are just old cases with one more dose. In 6 that grew an oxide or a nitride, it grew no metal, but nothing else either. For 7 precursors, its temperatures of decomposition were a mean 219 K from the published ones (42% of the absolute temperature; +162 K with its sign), or 120 K (23%; +40 K) if their carbon can become graphite, against 85 K for guessing their median. Many of the published ones are only upper bounds, and one is disputed. On the old cases, which are no test of the changes, it grew the metal in 19 of the 24 that did (RPBE in 4, and rev-vdW-DF2 in 2 if every adsorbate crowds every other), and wrongly in 3 of the 11 that didn't. It was off by 78 K (16%; +58 K) in 18 lowest reported temperatures of growth, against 47 K for guessing, and by 267 K (50%; +255 K) in 8 of decomposition, or 126 K (24%; +37 K) with graphite, against 86 K. Temperatures outside 50 to 650 °C count as those ends, and without graphite 9 of the 15 precursors didn't decompose below 650 °C. Most of the processes that grew the metal burn the ligands of Ru, Rh or Ir, and none confirms the model's growth from a chloride, or of a silicide or an aluminide. The model also missed our pass mark on published processes for Co, Cu, Ni, Pt, W and four nitrides, with no silicide or aluminide among them. They were listed beforehand, but the model was then changed after runs on closely related cycles, and a few weren't calculated. In rev-vdW-DF2 it grew the metal in 13 of 15 that did (7 if every adsorbate crowds every other, and 4 in RPBE), though two of those were only a Cu precursor's own decomposition. The count stayed at 13 until more of nitrogen's steps were added, which made it 14, but that came after these results had been seen, so the gain is no test. It grew the metal in just 2 of 12 more that had been set aside as poorer tests. It grew a conducting nitride in 2 of 10 that did, and only from 450 °C. Of 28 that gave an oxide, another nitride or nothing, it wrongly grew the conductor in 11 (4 with that crowding), and nothing in 14. With O₂ or O₃ as the only co-reactant, all 12 processes of Co, Cu, Ni and W really gave oxides, but it gave the metal in 7. It was off by a mean 122 K (23% of the absolute temperature; +89 K with its sign) in 11 lowest reported temperatures of growth, most of all on the nitrides, against 79 K for guessing their median. In 11 temperatures of decomposition, many only bounds and none on Cu or Ni, it was off by 264 K (51%; +264 K), or 135 K (26%; +84 K) with graphite, against 66 K. Those figures count as 650 °C the 2 that didn't grow below that, and the 7 that didn't decompose (1 with graphite)."], "members": [{"member": "Ir(100)", "note": "With shared crowding, 498 K. As the precursor lands, a ligand already lets go of much of its hold on the metal, so its binding includes that, and its first barriers aren't those of the whole molecule. Whether a search finds such a form is partly chance, and can make similar precursors' binding differ by over 2 eV. The precursor's carbon has no sink in the model's main runs, so any that stays shuts the face, and limits the growth by assumption. A lack of deposition by the precursor alone, or a window's upper end, is therefore no sign that it's stable. In the other limit, if its carbon can also become graphite with no barrier, which may be too easy, the precursor alone first goes on depositing at 175 °C in rev-vdW-DF2. Only bare C atoms and chains become graphite, so any other fragments can jam the face, and delay that by over 100 K.", "rev-vdW-DF2": 448.0, "r²SCAN+rVV10": 448.0, "optB88-vdW": 448.0, "RPBE": 423.0}, {"member": "Ir(111)", "note": "With shared crowding, 373 K. The precursor's carbon has no sink in the model's main runs, so any that stays shuts the face, and limits the growth by assumption. A lack of deposition by the precursor alone, or a window's upper end, is therefore no sign that it's stable. In the other limit, if its carbon can also become graphite with no barrier, which may be too easy, the precursor alone first goes on depositing at 75 °C in rev-vdW-DF2. Only bare C atoms and chains become graphite, so any other fragments can jam the face, and delay that by over 100 K.", "rev-vdW-DF2": 348.0, "r²SCAN+rVV10": 373.0, "optB88-vdW": 348.0, "RPBE": 473.0}, {"member": "Ir(211)", "note": "Perhaps lower in rev-vdW-DF2 and optB88-vdW. With shared crowding, 348 K. In the model all sites are alike, and each fragment and top has the best place that was found, so on this face every site can act as the step's edge, and the terraces have no paths of their own. As the precursor lands, a ligand already lets go of much of its hold on the metal, so its binding includes that, and its first barriers aren't those of the whole molecule. Whether a search finds such a form is partly chance, and can make similar precursors' binding differ by over 2 eV. The precursor's carbon has no sink in the model's main runs, so any that stays shuts the face, and limits the growth by assumption. A lack of deposition by the precursor alone, or a window's upper end, is therefore no sign that it's stable. In the other limit, if its carbon can also become graphite with no barrier, which may be too easy, the precursor alone first goes on depositing at 50 °C in rev-vdW-DF2. Only bare C atoms and chains become graphite, so any other fragments can jam the face, and delay that by over 100 K.", "r²SCAN+rVV10": 348.0, "RPBE": 498.0}]}, {"quantity": "the width of the film's window of self-limited growth up to 400 °C, in K (25 for each temperature in it)", "methods_and_checks": ["Our own mean-field simulations of thermal ALD on one face of the film, every 25 °C from 50 to 650 °C, with rate constants from plane-wave DFT: rev-vdW-DF2's structures and vibrations, and each functional's single points. Doses are 10 Pa of the precursor for 2 s and 100 Pa of each co-reactant for 10 s. optB88-vdW is close kin to rev-vdW-DF2, and RPBE has no dispersion, which can give a molecule a false barrier to landing. The model has only the film's own surface and buries free carbon only where a quantity says so, so it can miss the decomposition that ends a real window. It assumes that by-products never return, so that an uphill cycle can run, that a dose of Si or B limits itself, and that just one layer of a compound film can react in a cycle, and mixes freely. It also assumes that H and a co-reactant's own species don't crowd the precursor's, though in DFT's layers they do. Many windows rest on that, so a note gives rev-vdW-DF2's value with shared crowding where it differs. Each cycle has its own list of steps, whose choice can change a carbon-bearing precursor's growth hundreds of times, and decide whether there is any. A full layer can jam, since a step's products need their whole size in it, which can give a false lack of growth. Growth can be very sensitive to those sizes: making one residue 7% smaller cut one cycle's a hundredfold, and giving fragments that differ only in H their own sizes, in place of one, moved some onsets by over 200 K, in several functionals alike. Growth counts as the film's where it's near its composition, the precursor doesn't go on depositing with its residues, and no one foreign solid stays favoured, with over one atom a nm² of its foreign elements on the face, through all the doses (in unlimited growth, the precursor's) of the last cycle, or of most of the last ones where they swing. One usually is after some dose, so a real film may be impure. Growth doesn't count as self-limited where a longer dose of the precursor, or of a co-reactant with Al or Zn, was found to raise the deposit steeply, to several layers. All four functionals put every checked deposition from a halide, a carbonyl or RuO4 too far uphill, by about half of its enthalpy's mean size, so a lack of growth, or etching, may be false even where they agree. This model missed our pass mark against published processes (70% of each outcome right, and temperatures within 50 K, better than guessing their median and 75% in order). So did an earlier version, whose cases guided its changes. It ran at its own doses, on flat faces, and is fitted to no case, but wasn't built blind to any. Growth counted, self-limited or not, at any temperature that the paper tried, unless one foreign solid stayed favoured. The figures are rev-vdW-DF2's. Its new cases are too few for a pass. Of 6 processes that grew the metal, it grew it in 3, but all of those are just old cases with one more dose. In 6 that grew an oxide or a nitride, it grew no metal, but nothing else either. For 7 precursors, its temperatures of decomposition were a mean 219 K from the published ones (42% of the absolute temperature; +162 K with its sign), or 120 K (23%; +40 K) if their carbon can become graphite, against 85 K for guessing their median. Many of the published ones are only upper bounds, and one is disputed. On the old cases, which are no test of the changes, it grew the metal in 19 of the 24 that did (RPBE in 4, and rev-vdW-DF2 in 2 if every adsorbate crowds every other), and wrongly in 3 of the 11 that didn't. It was off by 78 K (16%; +58 K) in 18 lowest reported temperatures of growth, against 47 K for guessing, and by 267 K (50%; +255 K) in 8 of decomposition, or 126 K (24%; +37 K) with graphite, against 86 K. Temperatures outside 50 to 650 °C count as those ends, and without graphite 9 of the 15 precursors didn't decompose below 650 °C. Most of the processes that grew the metal burn the ligands of Ru, Rh or Ir, and none confirms the model's growth from a chloride, or of a silicide or an aluminide. The model also missed our pass mark on published processes for Co, Cu, Ni, Pt, W and four nitrides, with no silicide or aluminide among them. They were listed beforehand, but the model was then changed after runs on closely related cycles, and a few weren't calculated. In rev-vdW-DF2 it grew the metal in 13 of 15 that did (7 if every adsorbate crowds every other, and 4 in RPBE), though two of those were only a Cu precursor's own decomposition. The count stayed at 13 until more of nitrogen's steps were added, which made it 14, but that came after these results had been seen, so the gain is no test. It grew the metal in just 2 of 12 more that had been set aside as poorer tests. It grew a conducting nitride in 2 of 10 that did, and only from 450 °C. Of 28 that gave an oxide, another nitride or nothing, it wrongly grew the conductor in 11 (4 with that crowding), and nothing in 14. With O₂ or O₃ as the only co-reactant, all 12 processes of Co, Cu, Ni and W really gave oxides, but it gave the metal in 7. It was off by a mean 122 K (23% of the absolute temperature; +89 K with its sign) in 11 lowest reported temperatures of growth, most of all on the nitrides, against 79 K for guessing their median. In 11 temperatures of decomposition, many only bounds and none on Cu or Ni, it was off by 264 K (51%; +264 K), or 135 K (26%; +84 K) with graphite, against 66 K. Those figures count as 650 °C the 2 that didn't grow below that, and the 7 that didn't decompose (1 with graphite)."], "members": [{"member": "Ir(100)", "note": "As the precursor lands, a ligand already lets go of much of its hold on the metal, so its binding includes that, and its first barriers aren't those of the whole molecule. Whether a search finds such a form is partly chance, and can make similar precursors' binding differ by over 2 eV. The precursor's carbon has no sink in the model's main runs, so any that stays shuts the face, and limits the growth by assumption. A lack of deposition by the precursor alone, or a window's upper end, is therefore no sign that it's stable. In the other limit, if its carbon can also become graphite with no barrier, which may be too easy, the precursor alone first goes on depositing at 175 °C in rev-vdW-DF2. Only bare C atoms and chains become graphite, so any other fragments can jam the face, and delay that by over 100 K. ", "rev-vdW-DF2": 0.0, "r²SCAN+rVV10": 0.0, "optB88-vdW": 0.0, "RPBE": 100.0}, {"member": "Ir(111)", "note": "The precursor's carbon has no sink in the model's main runs, so any that stays shuts the face, and limits the growth by assumption. A lack of deposition by the precursor alone, or a window's upper end, is therefore no sign that it's stable. In the other limit, if its carbon can also become graphite with no barrier, which may be too easy, the precursor alone first goes on depositing at 75 °C in rev-vdW-DF2. Only bare C atoms and chains become graphite, so any other fragments can jam the face, and delay that by over 100 K. Growth counts as self-limited at 200 to 250 °C in rev-vdW-DF2; 225 to 275 °C in r²SCAN+rVV10; 125 to 225 °C in optB88-vdW, though it's unlimited at a lower temperature. Only thresholds tell the two apart, so it may still rise in step with the dose. Near or below the simulated amounts of NH*, DFT's layers rebuild the face or react, so their saturation is unsure, and a real face may go on reacting.", "rev-vdW-DF2": 0.0, "r²SCAN+rVV10": 0.0, "optB88-vdW": 0.0, "RPBE": 0.0}, {"member": "Ir(211)", "note": "In the model all sites are alike, and each fragment and top has the best place that was found, so on this face every site can act as the step's edge, and the terraces have no paths of their own. As the precursor lands, a ligand already lets go of much of its hold on the metal, so its binding includes that, and its first barriers aren't those of the whole molecule. Whether a search finds such a form is partly chance, and can make similar precursors' binding differ by over 2 eV. The precursor's carbon has no sink in the model's main runs, so any that stays shuts the face, and limits the growth by assumption. A lack of deposition by the precursor alone, or a window's upper end, is therefore no sign that it's stable. In the other limit, if its carbon can also become graphite with no barrier, which may be too easy, the precursor alone first goes on depositing at 50 °C in rev-vdW-DF2. Only bare C atoms and chains become graphite, so any other fragments can jam the face, and delay that by over 100 K. Growth counts as self-limited at 100 to 225 °C in rev-vdW-DF2; 125 to 175 °C in r²SCAN+rVV10; 100 to 225 °C in optB88-vdW; 250 to 650 °C in RPBE, though it's unlimited at a lower temperature. Only thresholds tell the two apart, so it may still rise in step with the dose. At 250 °C in RPBE the cycles don't settle, but swing, and their mean is given. Such swings need the model's uniform layer, and may not be real.", "rev-vdW-DF2": 0.0, "r²SCAN+rVV10": 0.0, "optB88-vdW": 0.0, "RPBE": 175.0}], "agreement": {"margin": 25.0, "all methods but RPBE": {"on_each_member's_sign": {"agree": 0, "disagree": 0, "too_close_to_tell": 3}, "on_each_pair's_order": {"agree": 0, "disagree": 0, "too_close_to_tell": 3}}, "all methods": {"on_each_member's_sign": {"agree": 0, "disagree": 0, "too_close_to_tell": 3}, "on_each_pair's_order": {"agree": 0, "disagree": 0, "too_close_to_tell": 3}}, "r²SCAN+rVV10 against rev-vdW-DF2": {"on_each_member's_sign": {"agree": 0, "disagree": 0, "too_close_to_tell": 3}, "on_each_pair's_order": {"agree": 0, "disagree": 0, "too_close_to_tell": 3}, "mean_difference": 0.0, "mean_absolute_difference_as_percent_of_the_mean_size": null, "mean_absolute_difference_in_changes_between_members_as_percent_of_their_mean_size": null}, "optB88-vdW against rev-vdW-DF2": {"on_each_member's_sign": {"agree": 0, "disagree": 0, "too_close_to_tell": 3}, "on_each_pair's_order": {"agree": 0, "disagree": 0, "too_close_to_tell": 3}, "mean_difference": 0.0, "mean_absolute_difference_as_percent_of_the_mean_size": null, "mean_absolute_difference_in_changes_between_members_as_percent_of_their_mean_size": null}, "RPBE against rev-vdW-DF2": {"on_each_member's_sign": {"agree": 0, "disagree": 0, "too_close_to_tell": 3}, "on_each_pair's_order": {"agree": 0, "disagree": 0, "too_close_to_tell": 3}, "mean_difference": 91.7, "mean_absolute_difference_as_percent_of_the_mean_size": null, "mean_absolute_difference_in_changes_between_members_as_percent_of_their_mean_size": null}}}]}